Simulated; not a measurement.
{"series": "Pairs of Sn on a site of Ga with a defect on a site of As in zinc-blende GaAs, at the charge +2", "what_changes": "the partner", "about": "These values are gathered from the members' own records, and the series may have further members that aren't given here. A pair of members is compared in the methods that have both. The methods disagree on it if two put it in opposite orders, each by more than any stated margin, and it's otherwise too close to tell if one is within that margin. Signs are counted likewise. A percentage is null where the mean size is within the margin. Agreement between methods doesn't show that they're right.", "quantities": [{"quantity": "the relaxation volume with the Fermi level tied to the conduction band's edge, in Å³", "methods_and_checks": ["Plane-wave PAW DFT, from supercells' stresses, with each method on its own lattice. Against measurements, and as a share of their mean size, HSE06 missed the volumes of 12 dopants in Si, Ge, GaAs and diamond by 20% on average, the pressure shifts of 16 levels in Si, Ge, GaAs and InP by 19%, and the traceless dipoles of 6 defects in Si and diamond by 26%, with every clear sign right. Most of those levels' shifts are largely the band's own. No other host was checked, and so no oxide or nitride."], "members": [{"member": "O on a site of As", "note": "In the search this pair lay above its separated parts at every Fermi level, so it isn't bound, and would last only while they can't move.", "HSE06": 37.7, "DD-r²SCAN": 36.7, "r²SCAN": 36.3}, {"member": "S on a site of As", "note": "In the search this pair lay above its separated parts at every Fermi level, so it isn't bound, and would last only while they can't move.", "HSE06": 49.2, "DD-r²SCAN": 48.5, "r²SCAN": 48.1}, {"member": "a vacancy of As", "HSE06": 48.6, "DD-r²SCAN": 46.7, "r²SCAN": 45.7}], "agreement": {"margin": 0.7, "all methods": {"on_each_member's_sign": {"agree": 3, "disagree": 0}, "on_each_pair's_order": {"agree": 2, "disagree": 0, "too_close_to_tell": 1}}, "DD-r²SCAN against HSE06": {"on_each_member's_sign": {"agree": 3, "disagree": 0}, "on_each_pair's_order": {"agree": 2, "disagree": 0, "too_close_to_tell": 1}, "mean_difference": -1.2, "mean_absolute_difference_as_percent_of_the_mean_size": 2.7, "mean_absolute_difference_in_changes_between_members_as_percent_of_their_mean_size": 10.4}, "r²SCAN against HSE06": {"on_each_member's_sign": {"agree": 3, "disagree": 0}, "on_each_pair's_order": {"agree": 2, "disagree": 0, "too_close_to_tell": 1}, "mean_difference": -1.8, "mean_absolute_difference_as_percent_of_the_mean_size": 4.0, "mean_absolute_difference_in_changes_between_members_as_percent_of_their_mean_size": 15.7}}}]}